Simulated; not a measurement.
{"formula": "InCr5S8", "space_group": "C2/m", "property": "magnetic ground state among collinear orders", "method": {"name": "r²SCAN", "program": "dft", "known_error": "On insulators without a U in our tests, it told rightly whether a magnet has a net moment or is an antiferromagnet in 124 of 135, missed measured ordered moments by 0.4 μB on average, and gave an order to 9 of 22 that really have none. Its competing phases and elements may have used one too. Put on one zero, their energies agreed within 0.13 meV per atom in nine of ten, but about one magnetic run in fifty ended in another state."}, "notes": ["The moments are spins alone, and a site's is that within a sphere whose radius is about 0.4 of its atom's shortest bond.", "A label such as Cr1 counts that element's sites, in the structure's order."], "caution": "Some of these results are doubtful; see the notes after them.", "structure": {"cell": {"a": 17.769, "b": 3.471, "c": 8.653, "beta": 104.81}, "sites": [["In", "2a", 0, 0, 0], ["Cr", "2d", 0, 0.5, 0.5], ["Cr", "4i", 0.1569, 0, 0.4787], ["Cr", "4i", 0.205, 0, 0.8325], ["S", "4i", 0.0744, 0, 0.6553], ["S", "4i", 0.2618, 0, 0.3453], ["S", "4i", 0.3294, 0, 0.013], ["S", "4i", 0.4147, 0, 0.6758]], "relaxed_in": "r²SCAN", "starting_structure": "a guess, made by putting other elements into another crystal's structure, and relaxing or resizing it with learned potentials"}, "values": {"magnetic_order": "antiferromagnetic", "kind_of_order_is_decided_in_this_method": true, "net_moment_μB_per_formula_unit": 0.0, "site_moments_μB": {"Cr1": [2.62, -2.62], "Cr2": [2.64, -2.64], "Cr3": [2.72, -2.72], "S3": [0.09, -0.09]}, "list_of_orders": [{"order": "spins opposed in all of the Cr2–Cr3 pairs at 3.05 Å, none of the Cr3–Cr3 pairs at 3.39 Å, none of the Cr1–Cr2 pairs at 3.40 Å, all of the Cr2–Cr2 pairs at 3.66 Å, all of the Cr1–Cr3 pairs at 4.39 Å and all of the Cr2–Cr3 pairs at 4.62 Å", "energy_meV_per_magnetic_atom": -4.4}, {"order": "spins opposed in half of the Cr2–Cr3 pairs at 3.05 Å, none of the Cr3–Cr3 pairs at 3.39 Å, half of the Cr1–Cr2 pairs at 3.40 Å, all of the Cr2–Cr2 pairs at 3.66 Å, none of the Cr1–Cr3 pairs at 4.39 Å and half of the Cr2–Cr3 pairs at 4.62 Å", "energy_meV_per_magnetic_atom": -0.2}, {"order": "the ground state's order (spins opposed in all of the Cr2–Cr3 pairs at 3.05 Å, none of the Cr3–Cr3 pairs at 3.39 Å, all of the Cr1–Cr2 pairs at 3.40 Å, all of the Cr2–Cr2 pairs at 3.66 Å, none of the Cr1–Cr3 pairs at 4.39 Å and all of the Cr2–Cr3 pairs at 4.62 Å)", "energy_meV_per_magnetic_atom": -0.2}, {"order": "parallel spins", "energy_meV_per_magnetic_atom": 0}]}, "ground_state": {"method": "r²SCAN", "program": "dft", "energy_above_hull_meV_per_atom": 0}, "notes_on_the_results": {"notes": ["By their coarse meshes of k-points, the list's energies can be several meV off.", "Spins are opposed in all of the Cr2–Cr3 pairs at 2.96 Å and in all of the Cr1–Cr2 pairs at 3.33 Å.", "This is the lowest state found from 31 collinear starts. The list's distances and energies, per Cr, are from rougher runs with fewer k-points, on the structure relaxed from parallel spins. With the two compared states relaxed and with the full k-points, this state lies 12.4 meV per Cr below parallel spins. The order that is lowest in the list ends 1.8 meV per Cr above this one. The list leaves out further states, from +0.4 up.", "This order ends lower than in the list, after a relaxation that strains the crystal by up to 1.5% and shifts atoms by up to 0.10 Å.", "Without a U, the gap in r²SCAN of a compound with moments on an open d shell can be several times too narrow."]}}